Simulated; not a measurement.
{"title": "Ordered monolayers of R–OH (R = octyl) on bare Pt(111)", "method": "Plane-wave PAW DFT in VASP 6.6.1, at 0 K with no vibrations. rev-vdW-DF2 relaxed the structures, and r²SCAN+rVV10, optB88-vdW and BEEF-vdW are single points on those. The three vdW-DFs use VASP's recommended PAW datasets at 500 eV, and r²SCAN+rVV10 harder ones at 600 eV. The single points have real-space projectors, a dipole correction and on a metal a finer mesh of k-points than the relaxations. Smearing is Gaussian, of 0.15 eV on a metal and otherwise 0.03, and energies are extrapolated to none. At each density, rigid molecules with extended chains were packed from random starts, the learned potential PET-MAD-S with D3 relaxed and varied the best of those, and DFT relaxed the lowest few. The free molecule is the lowest of up to four conformers, with its chain extended.", "known_errors": "This kind of calculation missed our marks against measured monolayers, each of which was compared at its measured density, or else at the one with the lowest energy per molecule. For 33 layers the change of work function was off by 0.5 to 0.6 eV (69 to 87%, by the functional), mostly too negative, which is about as poor as guessing one value. Only 8 of those were measured from a clean face, and there rev-vdW-DF2 was off by 0.4 eV (56%). The tilts of 22 were off by 23° (109%), mostly too large. The thicknesses of 13 were off by 18%, and the densities of 18 by 19%, both mostly too small. The energies are unchecked. A second, harder search of 55 random layers found a packing over 0.1 eV lower for 3 of them, by up to 0.3 eV (16%). It moved their changes of work function, which depend strongly on the packing, by about 0.14 eV (12%) on average, and by up to 1.6 eV. Finer k-points moved 16 layers' energies by at most 0.02 eV (0.3% on average). The layer is a perfect crystal with at most three molecules in its cell, on a flat face. So small a cell can space the heads unevenly, which overstates a layer's crowding. A real layer has disordered chains, domains and pinholes, and may rebuild the face, as thiolates do on Cu, Ag and Au by binding adatoms. The search started from the stated form of the head, with acidic protons free to move, so another form may be lower. No barrier to forming the layer, or to its falling apart, was calculated. The energies leave out the entropy that a gas loses on binding, and any solvent, so they don't by themselves say which density forms. ", "face": {"name": "bare Pt(111)", "made": "The slab was cut from the bulk crystal, with 4 atomic layers. The lowest 2 are held at the bulk's places. It keeps the lattice constants of r²SCAN+rVV10, and was relaxed again in each layer's own cell."}, "molecule": {"formula": "C₈H₁₈O", "smiles": "OCCCCCCCC", "R": "octyl"}, "equation": "R–OH → RO* + ½ H₂", "notation": "* marks what is on the face, and a negative energy is downhill from the clean face and the gas. A tilt is from the face's normal, and the thickness runs from the clean face's highest atom to each molecule's highest, both other than H, and is averaged over the cell's molecules. The change of work function is that of the vacuum level over the face, against that under the slab.", "layers": [{"molecules_per_nm²": 5.0, "area_per_molecule_Å²": 20.0, "molecules_in_the_cell": 1, "k_points": "10×10", "energy_of_the_equation_per_molecule_eV": {"rev-vdW-DF2": -0.22, "r²SCAN+rVV10": -0.3, "optB88-vdW": -0.51, "BEEF-vdW": 0.28}, "energy_per_area_in_rev-vdW-DF2_eV_per_nm²": -1.1, "change_of_work_function_eV": {"rev-vdW-DF2": -1.31, "r²SCAN+rVV10": -1.22, "optB88-vdW": -1.22, "BEEF-vdW": -1.08}, "work_function_of_the_clean_slab_eV": {"rev-vdW-DF2": 5.99, "r²SCAN+rVV10": 5.84, "optB88-vdW": 5.99, "BEEF-vdW": 5.92}, "tilt_of_each_tail_degrees": [33], "thickness_Å": 10.3, "gauche_bonds_within_the_cell's_tails": 0, "each_molecule's_bonds_to_the_face_Å": ["O–Pt 2.02"], "packings_relaxed_with_the_potential": 51, "DFT's_other_packings_above_it_eV_per_molecule": [0.03, 0.05]}, {"molecules_per_nm²": 4.28, "area_per_molecule_Å²": 23.4, "molecules_in_the_cell": 2, "k_points": "4×9", "energy_of_the_equation_per_molecule_eV": {"rev-vdW-DF2": -0.18, "r²SCAN+rVV10": -0.24, "optB88-vdW": -0.47, "BEEF-vdW": 0.22}, "energy_per_area_in_rev-vdW-DF2_eV_per_nm²": -0.8, "change_of_work_function_eV": {"rev-vdW-DF2": -1.41, "r²SCAN+rVV10": -1.33, "optB88-vdW": -1.34, "BEEF-vdW": -1.21}, "work_function_of_the_clean_slab_eV": {"rev-vdW-DF2": 5.99, "r²SCAN+rVV10": 5.84, "optB88-vdW": 5.99, "BEEF-vdW": 5.92}, "tilt_of_each_tail_degrees": [40, 41], "thickness_Å": 9.5, "gauche_bonds_within_the_cell's_tails": 0, "each_molecule's_bonds_to_the_face_Å": ["O–Pt 2.15, O–Pt 2.21", "O–Pt 2.01"], "packings_relaxed_with_the_potential": 80, "DFT's_other_packings_above_it_eV_per_molecule": [0.01, 0.03]}, {"molecules_per_nm²": 3.75, "area_per_molecule_Å²": 26.7, "molecules_in_the_cell": 1, "k_points": "8×9", "energy_of_the_equation_per_molecule_eV": {"rev-vdW-DF2": -0.28, "r²SCAN+rVV10": -0.35, "optB88-vdW": -0.57, "BEEF-vdW": 0.13}, "energy_per_area_in_rev-vdW-DF2_eV_per_nm²": -1.1, "change_of_work_function_eV": {"rev-vdW-DF2": -1.11, "r²SCAN+rVV10": -1.01, "optB88-vdW": -1.05, "BEEF-vdW": -0.91}, "work_function_of_the_clean_slab_eV": {"rev-vdW-DF2": 5.99, "r²SCAN+rVV10": 5.85, "optB88-vdW": 6.0, "BEEF-vdW": 5.92}, "tilt_of_each_tail_degrees": [50], "thickness_Å": 8.3, "gauche_bonds_within_the_cell's_tails": 0, "each_molecule's_bonds_to_the_face_Å": ["O–Pt 2.00"], "packings_relaxed_with_the_potential": 63, "DFT's_other_packings_above_it_eV_per_molecule": [0.06, 0.06]}], "between_the_densities": {"molecules_per_nm²_with_the_lowest_energy_per_molecule": {"rev-vdW-DF2": 3.75, "r²SCAN+rVV10": 3.75, "optB88-vdW": 3.75, "BEEF-vdW": 3.75}, "one_density_is_within_0.05_eV_of_the_lowest_in_every_method": true, "energy_of_each_added_molecule_eV": {"from 3.75 to 4.28 per nm²": {"rev-vdW-DF2": 0.5, "r²SCAN+rVV10": 0.5, "optB88-vdW": 0.3, "BEEF-vdW": 0.8}, "from 4.28 to 5.00 per nm²": {"rev-vdW-DF2": -0.5, "r²SCAN+rVV10": -0.7, "optB88-vdW": -0.8, "BEEF-vdW": 0.6}}, "note": "An added molecule's energy is a small difference between two layers, which magnifies their errors several times."}, "structure_of_one_layer": {"molecules_per_nm²": 5.0, "cell_Å": [[-4.163, 2.404, 0.0], [0.0, -4.807, 0.0], [0.0, 0.0, 36.0]], "atoms_Å": ["Pt -1.39 -0.80 1.00 held", "Pt 0.00 -1.60 3.27 held", "Pt -2.79 -0.00 5.55", "Pt -1.42 -0.79 7.91", "Pt -2.78 1.60 1.00 held", "Pt -1.39 0.80 3.27 held", "Pt -4.19 2.41 5.53", "Pt -2.81 -3.19 7.80", "Pt 0.00 -3.21 1.00 held", "Pt -2.78 -1.60 3.27 held", "Pt -1.40 -2.38 5.56", "Pt -4.19 -0.79 7.85", "O -1.45 -0.59 9.93", "C -0.46 0.22 10.48", "C -0.88 0.67 11.87", "C 0.14 1.60 12.53", "C -0.29 2.01 13.94", "C 0.70 2.93 14.64", "C 0.27 3.32 16.05", "C 1.28 4.22 16.77", "C 0.85 4.59 18.19", "H 0.54 -0.27 10.47", "H -0.32 1.18 9.84", "H -1.04 -0.23 12.50", "H -1.86 1.18 11.79", "H 0.28 2.49 11.89", "H 1.12 1.09 12.57", "H -1.27 2.52 13.88", "H -0.45 1.11 14.55", "H 1.69 2.43 14.69", "H 0.86 3.84 14.04", "H -0.71 3.84 16.01", "H 0.11 2.41 16.66", "H 2.26 3.71 16.80", "H 1.43 5.14 16.17", "H -0.11 5.13 18.19", "H 0.73 3.69 18.81", "H 1.60 5.24 18.68"]}, "run_times": ["rev-vdW-DF2 relaxation of a molecule in VASP, with the learned potential PET-MAD-S choosing the steps, 2 runs (27 atoms): 233 to 370 s each on 32 vCPUs (AMD EPYC).", "single points of a molecule in VASP, in rev-vdW-DF2, optB88-vdW, BEEF-vdW (27 atoms): 374 s on 32 vCPUs (AMD EPYC).", "single points of a molecule in VASP, in r²SCAN+rVV10 (27 atoms): 314 s on 32 vCPUs (Intel Xeon).", "rev-vdW-DF2 relaxation of a molecule in VASP, with the learned potential PET-MAD-S choosing the steps (2 atoms): 160 s on 8 vCPUs (AMD EPYC).", "single points of a molecule in VASP, in rev-vdW-DF2, optB88-vdW, BEEF-vdW (2 atoms): 206 s on 8 vCPUs (AMD EPYC).", "single points of a molecule in VASP, in r²SCAN+rVV10 (2 atoms): 183 s on 8 vCPUs (AMD EPYC).", "search over packings with the learned potential PET-MAD-S and D3, 2 runs (38 to 42 atoms): 117 to 148 s each on 16 vCPUs (Intel Xeon).", "rev-vdW-DF2 relaxation in VASP, with the learned potential PET-MAD-S choosing the steps, 14 runs (12 to 42 atoms): 446 to 3,145 s each on 16 vCPUs (AMD EPYC, Intel Xeon).", "single points in VASP, in rev-vdW-DF2, optB88-vdW, BEEF-vdW, 8 runs (12 to 42 atoms): 1,285 to 5,466 s each on 16 vCPUs (AMD EPYC, Intel Xeon).", "single points in VASP, in r²SCAN+rVV10, 6 runs (12 to 80 atoms): 1,723 to 5,031 s each on 32 vCPUs (AMD EPYC).", "single points in VASP, in rev-vdW-DF2, with spin, 2 runs (38 to 42 atoms): 759 to 2,149 s each on 16 vCPUs (AMD EPYC).", "search over packings with the learned potential PET-MAD-S and D3 (80 atoms): 299 s on 32 vCPUs (Intel Xeon).", "rev-vdW-DF2 relaxation in VASP, with the learned potential PET-MAD-S choosing the steps, 3 runs (80 atoms): 2,087 to 2,332 s each on 32 vCPUs (AMD EPYC, Intel Xeon).", "single points in VASP, in rev-vdW-DF2, optB88-vdW, BEEF-vdW, 2 runs (80 atoms): 1,936 to 2,502 s each on 32 vCPUs (Intel Xeon).", "single points in VASP, in rev-vdW-DF2, with spin (80 atoms): 1,630 s on 32 vCPUs (AMD EPYC)."]}